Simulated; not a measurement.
{"material": "amorphous Al₅₂Si₂₆Ta₁₅Ti₇ oxide", "family": "silicate, aluminate and oxynitride glasses", "design": {"Al": 52, "Mg": 0, "Sr": 0, "La": 0, "Y": 0, "Sc": 0, "Ta": 15, "Ti": 7, "nitrogen": 0}, "nominal_atomic_percent": {"Al": 18.47, "Si": 9.24, "Ta": 5.33, "Ti": 2.49, "O": 64.48}, "method": "One small cell of this glass, which a learned potential quenched from the melt. r²SCAN in the DFT code relaxed the atoms without spin, in a cell whose volume the potential had set, and HSE06 was run on the result. A gap lies between a cell's highest filled and lowest empty levels at Γ, so tail and defect states count. The formation energy is from the elements' crystals and O₂ and N₂ molecules, with no correction. The quench is many orders of magnitude faster than any real melt's, and the glass has no hydrogen or pores, so a deposited film may be denser or lighter. This composition may crystallise or unmix when it is really melted.", "check_against_measurements": "None of these values has been checked against measurements.", "atoms_in_the_cell": {"Al": 14, "O": 49, "Si": 7, "Ta": 4, "Ti": 2}, "shows_crystalline_order": false, "formation_energy_ev_per_atom": -3.024, "r2scan_gap_ev": 3.29, "hse06_gap_ev": 4.565, "relaxation": {"converged": true, "steps": 14, "energy_change_ev": -0.221, "largest_force_left_ev_per_angstrom": 0.04}, "structure_from_the_learned_potential": {"cubic_cell_side_angstrom": 10.108, "positions_angstrom": {"Al": [[3.112, 0.941, 7.772], [1.094, 7.111, 4.623], [3.844, 0.919, 0.637], [8.957, 0.228, 0.701], [5.131, 4.194, 6.195], [1.468, 0.685, 2.77], [6.448, 2.473, 1.217], [5.602, 1.461, 6.039], [5.77, 2.744, 8.695], [8.286, 0.667, 7.451], [9.593, 2.812, 1.34], [8.11, 3.328, 6.598], [0.01, 8.85, 8.762], [0.513, 7.368, 1.322]], "O": [[0.118, 3.529, 10.004], [9.216, 1.826, 6.334], [9.529, 7.155, 8.185], [5.238, 5.216, 2.314], [3.895, 7.1, 7.456], [3.843, 9.506, 7.036], [0.185, 6.965, 3.06], [1.675, 1.157, 6.854], [1.727, 5.288, 8.347], [7.314, 2.195, 7.953], [9.784, 6.105, 0.454], [7.461, 6.414, 3.354], [10.011, 8.802, 0.488], [6.647, 0.081, 6.487], [5.263, 4.375, 7.941], [9.591, 6.919, 5.448], [2.243, 7.296, 0.987], [4.236, 9.267, 0.995], [2.061, 9.164, 2.69], [0.816, 0.995, 4.333], [3.149, 1.438, 2.292], [5.532, 2.427, 2.66], [5.366, 1.655, 0.047], [8.534, 4.39, 5.173], [9.11, 9.18, 6.879], [1.745, 5.508, 4.497], [8.792, 4.502, 7.768], [9.385, 4.069, 2.562], [0.228, 1.192, 1.628], [9.083, 0.264, 9.004], [1.677, 8.649, 8.218], [8.079, 1.917, 1.087], [6.289, 3.975, 0.239], [3.346, 4.368, 6.378], [4.16, 7.541, 2.833], [2.794, 1.054, 9.444], [4.024, 5.305, 9.992], [1.087, 3.287, 5.504], [5.336, 5.492, 5.106], [2.107, 8.028, 5.641], [3.337, 3.423, 3.988], [4.627, 1.876, 7.478], [6.391, 3.033, 5.781], [7.233, 7.294, 6.79], [6.143, 6.762, 0.455], [7.402, 9.432, 1.081], [5.971, 8.827, 8.71], [5.493, 8.115, 4.959], [4.524, 1.188, 4.703]], "Si": [[4.181, 2.125, 3.451], [2.357, 4.159, 5.076], [2.719, 8.272, 7.084], [0.687, 1.726, 5.746], [3.128, 8.289, 1.86], [5.43, 5.308, 0.71], [8.843, 7.571, 6.755]], "Ta": [[10.044, 5.104, 9.011], [5.727, 8.497, 6.785], [5.572, 6.567, 3.682], [9.019, 5.439, 3.773]], "Ti": [[3.558, 5.38, 8.229], [6.042, 8.587, 0.36]]}}, "structure_relaxed_by_dft": {"cubic_cell_side_angstrom": 10.108, "positions_angstrom": {"Al": [[3.079, 0.936, 7.764], [1.033, 7.19, 4.641], [3.798, 0.971, 0.584], [8.942, 0.192, 0.729], [5.086, 4.187, 6.146], [1.481, 0.663, 2.778], [6.417, 2.497, 1.2], [5.542, 1.46, 5.989], [5.742, 2.734, 8.657], [8.295, 0.657, 7.506], [9.585, 2.768, 1.362], [8.106, 3.307, 6.641], [0.013, 8.844, 8.792], [0.558, 7.35, 1.34]], "O": [[0.067, 3.479, 9.998], [9.191, 1.784, 6.347], [9.559, 7.126, 8.223], [5.321, 5.249, 2.255], [3.903, 7.104, 7.502], [3.851, 9.501, 7.038], [0.199, 7.073, 3.074], [1.632, 1.025, 6.842], [1.744, 5.223, 8.379], [7.303, 2.167, 7.971], [9.844, 6.06, 0.488], [7.602, 6.338, 3.41], [10.038, 8.784, 0.52], [6.602, 0.076, 6.434], [5.198, 4.353, 7.901], [9.563, 6.948, 5.492], [2.305, 7.295, 1.083], [4.196, 9.341, 0.893], [2.195, 9.191, 2.761], [0.789, 0.977, 4.322], [3.097, 1.499, 2.236], [5.465, 2.522, 2.628], [5.327, 1.702, 0.024], [8.583, 4.334, 5.197], [9.126, 9.185, 6.944], [1.381, 5.432, 4.516], [8.751, 4.497, 7.815], [9.472, 4.04, 2.597], [0.218, 1.15, 1.642], [9.094, 0.266, 9.048], [1.685, 8.618, 8.247], [8.048, 1.91, 1.134], [6.319, 3.988, 0.186], [3.307, 4.462, 6.279], [4.464, 7.662, 2.671], [2.724, 1.116, 9.416], [4.078, 5.372, 9.955], [1.083, 3.218, 5.597], [5.351, 5.418, 4.987], [2.156, 7.948, 5.657], [3.188, 3.499, 3.897], [4.583, 1.884, 7.438], [6.369, 3.023, 5.788], [7.246, 7.342, 6.839], [6.254, 6.764, 0.398], [7.376, 9.411, 1.082], [6.02, 8.888, 8.724], [5.489, 8.019, 5.011], [4.417, 1.307, 4.675]], "Si": [[4.096, 2.221, 3.39], [2.247, 4.164, 5.061], [2.728, 8.273, 7.107], [0.66, 1.662, 5.761], [3.229, 8.333, 1.864], [5.507, 5.344, 0.649], [8.859, 7.581, 6.819]], "Ta": [[10.051, 5.066, 9.045], [5.735, 8.502, 6.792], [5.724, 6.541, 3.634], [9.202, 5.368, 3.853]], "Ti": [[3.539, 5.387, 8.234], [6.018, 8.583, 0.36]]}}, "run_times": ["a learned potential's quench at 7 K/ps in LAMMPS, 4 melts to a run, 4 runs (397 to 403 atoms): 2,695 to 2,879 s each on 4 vCPUs (Intel Xeon).", "a learned potential's quench of 6 small cells in LAMMPS (76 atoms): 189 s on 4 vCPUs (AMD EPYC).", "r²SCAN relaxation, 6 runs (76 to 82 atoms): 29 to 122 s each on 16 vCPUs (AMD EPYC, Intel Xeon).", "r²SCAN single point, 6 runs (76 to 82 atoms): 7 to 14 s each on 16 vCPUs (AMD EPYC, Intel Xeon).", "HSE06 single point, 6 runs (76 to 82 atoms): 14 to 43 s each on 16 vCPUs (AMD EPYC, Intel Xeon)."]}